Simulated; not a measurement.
{"material": "F-43m ZnS(110) on Ia-3 Lu₂O₃(110)", "family": "junctions of semiconductors and insulators", "design": {"substrate": "Lu2O3", "film": "ZnS", "fit": 1}, "method": "One abrupt interface between two stoichiometric slabs in vacuum, at 0 K, with the film strained to the substrate. Indices are on the axes of each space group's standard setting. Each crystal was relaxed beforehand in r²SCAN+rVV10 in VASP. The learned potential PET-MAD ranked its faces and endings, and with D3 chose the arrangement, and but for magnetic metals and some other magnets set the film's thinning and inner displacements and each slab's far face, which DFT holds as they are. r²SCAN+rVV10 in our DFT code (PAW, 480 eV, dipole correction) relaxed up to 6 Å on each side of the interface, and the same atoms of each slab alone, for up to three pairs of endings. The values are those of the pair with the highest work of separation less the cost of its two cuts, which is the potential's less what the bare slabs gain in DFT. Band edges are those of the unstrained bulk crystals in HSE06, plus any spin–orbit shift from r²SCAN in VASP, lined up by the atoms' potentials in each slab's middle, and followed to the interface along any field there.", "check_against_measurements": {"summary": "The valence offsets were compared with published measurements on 103 pairs, whatever face was measured, and the conduction offsets on 40, many of them derived from measured gaps. They were 0.91 and 0.93 eV off (root mean square). Half of the valence offsets were within 0.38 eV, but 19 missed by over 1 eV, and the worst by 3.9 eV. Sorted afterwards, those with a face that is said to be made neutral by a partly filled plane, or with a warning of a field, did no better than predicting no change, and those with a gap of over 6 eV were about 1.2 eV off. The work and the dipole are unchecked. About a fifth of the library was added after this comparison: most of its magnets, ordered alloys and semimetals, every crystal of over 24 atoms, and those with Pr, Nd or a noble gas.", "properties": {"valence offset": {"bar": "missed, with a mean error in a change of 0.92 eV, against a bar of 0.35 and 1.76 for predicting no change", "least_change_taken_as_resolved": "0.95 eV"}, "conduction offset": {"bar": "missed, with a mean error in a change of 0.70 eV, against a bar of 0.35 and 1.42 for predicting no change", "least_change_taken_as_resolved": "0.95 eV"}}}, "warnings": ["The 4f electrons of Lu are held in the core, as for a trivalent atom, by pslibrary's PAW files with an added f projector that was set by agreement with VASP.", "Only those faces of Lu₂O₃ that have small cells were tried, so it may have one of lower energy.", "Nothing tests how far the two crystals would react in time, or whether this interface could be grown. Other faces, endings or oxygen contents can give very different values."], "caution": "Some of these results are doubtful; see the notes after them.", "substrate": {"formula": "Lu2O3", "space_group": "Ia-3", "face": "(110)", "cells_in_the_ending": 1, "outer_planes_before_relaxing": "Lu₃O₃, LuO₃ at 0.4 Å, LuO₃ at 1.8 Å, Lu₃O₂ at 2.2 Å", "on_the_relaxed_bare_face": "each element's outermost atom lies at a depth of 0.0 Å for O and 0.1 Å for Lu", "hse06_gap_eV": 5.72, "r2scan_rvv10_gap_without_spin_orbit_coupling_eV": 4.64, "spin_orbit_coupling_included": true, "bare_ionisation_energy_eV": 6.0, "bare_electron_affinity_eV": 0.29}, "film": {"formula": "ZnS", "space_group": "F-43m", "face": "(110)", "cells_in_the_ending": 1, "outer_planes_before_relaxing": "ZnS, ZnS at 1.9 Å", "on_the_relaxed_bare_face": "each element's outermost atom lies at a depth of 0.0 Å for S and 0.6 Å for Zn", "note": "The lattice lengths are the unstrained crystal's, and the bare levels the strained film's.", "hse06_gap_eV": 3.4, "r2scan_rvv10_gap_without_spin_orbit_coupling_eV": 2.7, "spin_orbit_coupling_included": true, "bare_ionisation_energy_eV": 6.77, "bare_electron_affinity_eV": 3.37}, "fit": "4 cells of ZnS(110) on 1 of Lu₂O₃(110), with [1-1-1] along [1-1-1], in 74.1 Å² and 180 atoms; the film is strained by −4.7% and −4.7% in the plane and +4.1% along its normal", "values": {"valence_offset_eV": 1.9, "conduction_offset_eV": -0.42, "work_of_separation_J_per_m2": 1.53, "shortest_distance_across_A": 1.94, "interface_dipole_eV": 2.66, "alignment": "straddling (type I), with the lower conduction edge in ZnS and the higher valence edge in ZnS"}, "standard_errors": {}, "definitions": {"valence_offset_eV": "The film's valence edge less the substrate's.", "conduction_offset_eV": "The film's conduction edge less the substrate's.", "work_of_separation_J_per_m2": "The energy to part the interface into two relaxed slabs, with the film still strained.", "shortest_distance_across_A": "The shortest distance between an atom of the substrate and one of the film.", "interface_dipole_eV": "How far joining raises the film's levels against the substrate's, from where a common vacuum level puts them."}, "search": ["the learned potential PET-MAD, with D3's dispersion, relaxed 32 placings of 2 pairs of endings, and has a work of separation of 1.53 J/m² for this one", "Lu₂O₃ ends, before relaxing and in one cell of its face, in Lu₃O₃, LuO₃ at 0.4 Å, LuO₃ at 1.8 Å, Lu₃O₂ at 2.2 Å", "ZnS ends, before relaxing and in one cell of its face, in ZnS, ZnS at 1.9 Å"], "other_endings": ["in the same DFT with Lu₂O₃ ending in LuO₃, Lu₃O₂ at 0.4 Å, O at 0.6 Å, Lu₃O₃ at 2.0 Å, which ranks 0.10 J/m² behind: valence offset +1.40 eV, conduction offset −0.92 eV, dipole +1.96 eV and work of separation 1.43 J/m², with a bare ionisation energy of 6.21 eV for Lu₂O₃ and Zn–O nearest across (its joined cell's furthest atom, of Zn, moved 0.66 Å)"], "bonding": "shortest distance across 1.94 Å (Zn–O, the film's atom first); contacts within 1.17 times their covalent radii and 0.7 Å of both atoms' shortest: Zn–O 5.4 per nm² at 1.94–2.05 Å, S–Lu 5.4 per nm² at 2.58–2.78 Å", "structure": {"cell_A": [[8.868, 0.0, 0.0], [-2.956, 8.36, 0.0], [0.0, 0.0, 50.4]], "symbols": "O Lu O O Lu Lu O O Lu O Lu O O O Lu Lu O O O Lu O Lu O O Lu Lu O O Lu O Lu O O O Lu Lu O O O Lu O Lu O O Lu Lu O O Lu O Lu O O O Lu Lu O O O Lu O Lu O O Lu Lu O O Lu O Lu O O O Lu Lu O O O Lu O Lu O O Lu Lu O O Lu O Lu O O O Lu Lu O O O Lu Zn S Zn S Zn S Zn S Zn S Zn S Zn S Zn S Zn S Zn S Zn S Zn S Zn S Zn S Zn S Zn S Zn S Zn S Zn S Zn S Zn S Zn S Zn S Zn S Zn S Zn S Zn S Zn S Zn S Zn S Zn S Zn S Zn S Zn S Zn S Zn S Zn S Zn S Zn S Zn S", "substrate_atoms": 100, "positions_from_the_learned_potential_A": [[0.83, 4.13, 6.88], [4.18, 0.21, 7.11], [3.72, 2.29, 6.96], [6.44, 5.72, 7.1], [1.49, 2.15, 7.28], [4.46, 6.32, 7.32], [2.37, 6.75, 7.12], [8.2, 1.87, 7.47], [-1.2, 4.03, 7.46], [2.19, 0.01, 7.5], [1.67, 5.17, 8.55], [5.08, 7.59, 8.83], [5.08, 0.77, 8.89], [3.91, 5.05, 8.86], [4.25, 2.89, 8.97], [-1.66, 7.02, 8.88], [6.37, 3.28, 9.13], [2.0, 3.0, 9.16], [-0.44, 5.22, 9.12], [7.23, 1.23, 9.23], [-0.72, 8.26, 10.48], [4.23, 6.41, 10.61], [1.97, 6.21, 10.56], [-0.43, 2.23, 10.75], [-1.47, 4.19, 10.83], [1.47, 8.36, 10.84], [6.36, 6.13, 10.9], [3.94, 2.16, 11.06], [1.69, 1.96, 11.05], [6.63, 0.07, 11.17], [-1.28, 7.18, 12.41], [6.36, 3.13, 12.49], [3.93, 5.41, 12.5], [-0.45, 5.08, 12.57], [1.67, 5.5, 12.65], [7.59, 1.32, 12.65], [1.98, 3.36, 12.73], [0.83, 7.59, 12.81], [0.83, 0.77, 12.82], [4.24, 3.27, 12.89], [3.79, 8.36, 14.14], [7.19, 4.32, 14.22], [-2.25, 6.5, 14.23], [3.66, 1.77, 14.38], [4.43, 6.27, 14.46], [1.48, 2.09, 14.46], [-0.7, 2.41, 14.55], [2.25, 6.04, 14.7], [1.67, 8.22, 14.7], [5.08, 4.18, 14.78], [7.59, 0.91, 16.03], [2.12, 3.41, 16.11], [-0.83, 4.95, 16.12], [0.97, 0.82, 16.19], [-1.67, 7.04, 16.27], [4.24, 2.86, 16.27], [0.45, 7.46, 16.35], [4.94, 7.13, 16.43], [5.46, 1.05, 16.44], [1.28, 5.36, 16.51], [5.21, 4.09, 17.76], [1.28, 2.23, 17.84], [7.9, 2.05, 17.85], [2.51, 6.41, 18.0], [4.43, -0.0, 18.08], [-1.48, 4.18, 18.08], [3.4, 1.95, 18.17], [-1.98, 6.31, 18.32], [4.63, 6.13, 18.32], [0.7, 4.27, 18.4], [4.62, 2.99, 19.71], [0.43, 7.32, 19.77], [1.0, 1.23, 19.76], [5.45, 0.89, 19.88], [7.58, 1.3, 19.88], [1.66, 5.5, 19.91], [4.93, 7.54, 19.97], [6.77, 3.42, 20.04], [3.77, 4.96, 20.06], [-1.7, 7.45, 20.13], [0.82, 4.16, 21.46], [4.19, 0.13, 21.54], [3.61, 2.26, 21.51], [6.58, 5.97, 21.67], [1.45, 2.06, 21.78], [4.36, 6.25, 21.76], [2.2, 6.62, 21.84], [8.19, 1.66, 21.95], [-1.34, 4.04, 21.95], [-0.87, 8.31, 22.13], [1.63, 5.04, 23.32], [5.02, 7.42, 23.72], [4.93, 0.69, 23.66], [3.73, 4.82, 23.07], [4.19, 2.87, 23.56], [-1.73, 7.01, 23.51], [6.22, 2.99, 23.11], [1.93, 2.9, 23.81], [-0.6, 5.21, 23.84], [7.04, 1.1, 23.63], [-1.65, 7.16, 42.91], [5.1, 7.3, 43.52], [4.5, 0.18, 41.47], [2.22, 0.09, 41.32], [-1.43, 7.46, 39.36], [-0.75, 5.28, 39.42], [4.49, 6.43, 37.42], [2.22, 0.08, 37.42], [-1.42, 7.47, 35.44], [5.18, 7.4, 35.44], [4.49, 0.16, 33.47], [2.22, 0.08, 33.47], [-1.42, 7.47, 31.49], [-0.74, 5.31, 31.49], [4.49, 0.18, 29.48], [2.22, 0.1, 29.54], [-1.45, 7.47, 27.6], [-0.7, 5.32, 27.55], [4.4, 0.05, 25.47], [2.14, 0.04, 25.6], [1.31, 5.07, 42.91], [-0.81, 5.21, 43.52], [4.5, 6.45, 41.47], [2.22, 6.36, 41.32], [1.52, 5.37, 39.36], [2.21, 3.19, 39.42], [-1.42, 4.34, 37.42], [2.22, 6.35, 37.42], [1.54, 5.38, 35.44], [-0.74, 5.31, 35.44], [4.49, 6.43, 33.47], [2.22, 6.35, 33.47], [1.54, 5.38, 31.49], [2.22, 3.22, 31.49], [4.51, 6.45, 29.49], [2.24, 6.38, 29.55], [1.56, 5.39, 27.61], [2.25, 3.22, 27.53], [4.45, 6.43, 25.4], [2.19, 6.29, 25.61], [7.22, 0.89, 42.91], [5.1, 1.03, 43.52], [1.55, 2.27, 41.47], [-0.73, 2.18, 41.32], [7.44, 1.19, 39.36], [5.16, 7.37, 39.42], [4.49, 0.16, 37.42], [-0.74, 2.17, 37.42], [7.45, 1.2, 35.44], [5.18, 1.13, 35.44], [1.54, 2.25, 33.47], [-0.74, 2.17, 33.47], [7.45, 1.2, 31.49], [5.18, 7.4, 31.49], [1.54, 2.26, 29.5], [-0.73, 2.18, 29.55], [7.4, 1.17, 27.64], [5.15, 7.39, 27.49], [1.5, 2.23, 25.58], [-0.76, 2.17, 25.71], [4.27, 2.98, 42.91], [2.15, 3.12, 43.52], [-1.41, 4.36, 41.47], [5.18, 4.27, 41.32], [4.48, 3.28, 39.36], [5.16, 1.1, 39.42], [1.54, 2.25, 37.42], [5.18, 4.26, 37.42], [4.49, 3.29, 35.44], [2.22, 3.22, 35.44], [-1.42, 4.34, 33.47], [5.18, 4.26, 33.47], [4.49, 3.29, 31.49], [5.18, 1.13, 31.49], [-1.4, 4.35, 29.5], [5.19, 4.28, 29.56], [4.54, 3.33, 27.6], [5.12, 1.12, 27.46], [-1.33, 4.38, 25.5], [5.25, 4.32, 25.68]], "relaxed_positions_A": [[0.83, 4.13, 6.88], [4.18, 0.21, 7.11], [3.72, 2.29, 6.96], [6.44, 5.72, 7.1], [1.49, 2.15, 7.28], [4.46, 6.32, 7.32], [2.37, 6.75, 7.12], [8.2, 1.87, 7.47], [-1.2, 4.03, 7.46], [2.19, 0.01, 7.5], [1.67, 5.17, 8.55], [5.08, 7.59, 8.83], [5.08, 0.77, 8.89], [3.91, 5.05, 8.86], [4.25, 2.89, 8.97], [-1.66, 7.02, 8.88], [6.37, 3.28, 9.13], [2.0, 3.0, 9.16], [-0.44, 5.22, 9.12], [7.23, 1.23, 9.23], [-0.72, 8.26, 10.48], [4.23, 6.41, 10.61], [1.97, 6.21, 10.56], [-0.43, 2.23, 10.75], [-1.47, 4.19, 10.83], [1.47, 8.36, 10.84], [6.36, 6.13, 10.9], [3.94, 2.16, 11.06], [1.69, 1.96, 11.05], [6.63, 0.07, 11.17], [-1.28, 7.18, 12.41], [6.36, 3.13, 12.49], [3.93, 5.41, 12.5], [-0.45, 5.08, 12.57], [1.67, 5.5, 12.65], [7.59, 1.32, 12.65], [1.98, 3.36, 12.73], [0.83, 7.59, 12.81], [0.83, 0.77, 12.82], [4.24, 3.27, 12.89], [3.79, 8.36, 14.14], [7.19, 4.32, 14.22], [-2.25, 6.5, 14.23], [3.66, 1.77, 14.38], [4.43, 6.27, 14.46], [1.48, 2.09, 14.46], [-0.7, 2.41, 14.55], [2.25, 6.04, 14.7], [1.67, 8.22, 14.7], [5.08, 4.18, 14.78], [7.59, 0.91, 16.03], [2.12, 3.41, 16.11], [-0.83, 4.95, 16.12], [0.97, 0.82, 16.19], [-1.67, 7.04, 16.27], [4.24, 2.86, 16.27], [0.45, 7.46, 16.35], [4.94, 7.13, 16.43], [5.46, 1.05, 16.44], [1.28, 5.36, 16.51], [5.21, 4.09, 17.76], [1.28, 2.23, 17.84], [7.9, 2.05, 17.85], [2.51, 6.41, 18.0], [4.43, 0.0, 18.08], [-1.48, 4.18, 18.08], [3.4, 1.95, 18.17], [-1.98, 6.31, 18.32], [4.63, 6.13, 18.32], [0.7, 4.27, 18.4], [4.62, 2.99, 19.68], [0.43, 7.33, 19.75], [0.98, 1.22, 19.74], [5.45, 0.89, 19.85], [7.58, 1.31, 19.86], [1.67, 5.5, 19.89], [4.94, 7.54, 19.95], [6.76, 3.41, 20.02], [3.77, 4.96, 20.03], [-1.7, 7.46, 20.11], [0.83, 4.16, 21.41], [4.18, 0.13, 21.5], [3.6, 2.25, 21.45], [6.57, 5.97, 21.63], [1.46, 2.07, 21.73], [4.36, 6.25, 21.71], [2.2, 6.62, 21.79], [8.2, 1.7, 21.91], [-1.33, 4.03, 21.91], [-0.89, 8.31, 22.07], [1.65, 5.04, 23.25], [5.02, 7.44, 23.62], [4.92, 0.71, 23.58], [3.73, 4.82, 23.0], [4.2, 2.89, 23.48], [-1.74, 7.0, 23.44], [6.22, 3.0, 23.04], [1.95, 2.91, 23.73], [-0.58, 5.22, 23.75], [7.03, 1.11, 23.55], [-1.64, 7.18, 42.86], [5.11, 7.31, 43.47], [4.51, 0.19, 41.42], [2.23, 0.1, 41.26], [-1.43, 7.47, 39.3], [-0.74, 5.3, 39.37], [4.5, 6.44, 37.37], [2.23, 0.1, 37.37], [-1.41, 7.49, 35.39], [5.18, 7.41, 35.39], [4.5, 0.17, 33.42], [2.23, 0.1, 33.42], [-1.41, 7.49, 31.44], [-0.73, 5.32, 31.44], [4.5, 0.2, 29.42], [2.23, 0.11, 29.48], [-1.44, 7.49, 27.54], [-0.7, 5.33, 27.48], [4.41, 0.06, 25.39], [2.15, 0.04, 25.52], [1.32, 5.09, 42.86], [-0.8, 5.22, 43.47], [4.51, 6.46, 41.42], [2.23, 6.37, 41.26], [1.53, 5.38, 39.3], [2.21, 3.21, 39.37], [-1.41, 4.35, 37.37], [2.23, 6.37, 37.37], [1.54, 5.4, 35.39], [-0.73, 5.32, 35.39], [4.5, 6.44, 33.42], [2.23, 6.37, 33.42], [1.54, 5.4, 31.44], [2.23, 3.23, 31.44], [4.52, 6.47, 29.43], [2.25, 6.39, 29.49], [1.57, 5.4, 27.55], [2.26, 3.23, 27.46], [4.46, 6.45, 25.32], [2.2, 6.3, 25.53], [7.23, 0.91, 42.86], [5.11, 1.04, 43.47], [1.55, 2.28, 41.42], [-0.73, 2.19, 41.26], [7.44, 1.2, 39.3], [5.17, 7.39, 39.37], [4.5, 0.17, 37.37], [-0.73, 2.19, 37.37], [7.45, 1.22, 35.39], [5.18, 1.14, 35.39], [1.54, 2.26, 33.42], [-0.73, 2.19, 33.42], [7.45, 1.22, 31.44], [5.18, 7.41, 31.44], [1.55, 2.28, 29.44], [-0.73, 2.19, 29.48], [7.4, 1.19, 27.58], [5.15, 7.4, 27.42], [1.51, 2.24, 25.5], [-0.75, 2.19, 25.63], [4.27, 3.0, 42.86], [2.15, 3.13, 43.47], [-1.4, 4.37, 41.42], [5.19, 4.28, 41.26], [4.49, 3.29, 39.3], [5.17, 1.12, 39.37], [1.54, 2.26, 37.37], [5.18, 4.28, 37.37], [4.5, 3.31, 35.39], [2.23, 3.23, 35.39], [-1.41, 4.35, 33.42], [5.18, 4.28, 33.42], [4.5, 3.31, 31.44], [5.18, 1.14, 31.44], [-1.39, 4.37, 29.45], [5.2, 4.29, 29.5], [4.55, 3.36, 27.53], [5.13, 1.13, 27.38], [-1.31, 4.39, 25.43], [5.26, 4.33, 25.6]], "largest_force_eV_per_A": 0.056}, "notes_on_the_results": {"known_limit": "Where our DFT code holds a lanthanide's 4f shell in the core, it uses pslibrary's PAW files with an added f projector. That projector was set by agreement with VASP, so a repeat in VASP isn't wholly independent. Our DFT code often warns that a k-mesh, which is shifted off Γ, lacks the crystal's symmetry. For 107 bulk crystals with that warning, the HSE06 gaps were within 0.1 eV of VASP's. Its effect on the slabs is untested. "}, "run_times": ["structure search with the learned potential PET-MAD and D3 (180 atoms): 280 s on 16 vCPUs (Intel Xeon).", "r²SCAN+rVV10 potentials and edges of a bulk crystal in our DFT code (40 atoms): 13 s on 16 vCPUs (AMD EPYC).", "HSE06 band edges of a bulk crystal in our DFT code (40 atoms): 102 s on 60 vCPUs (AMD EPYC).", "r²SCAN+rVV10 potentials and edges of a bulk crystal in our DFT code (2 atoms): 4 s on 16 vCPUs (AMD EPYC).", "HSE06 band edges of a bulk crystal in our DFT code (2 atoms): 9 s on 16 vCPUs (Intel Xeon).", "r²SCAN+rVV10 relaxation of a slab in our DFT code, 4 runs (100 to 180 atoms): 140 to 5,172 s each on 16 vCPUs (AMD EPYC).", "r²SCAN+rVV10 single point of a slab in our DFT code, 4 runs (100 to 180 atoms): 204 to 5,779 s each on 16 vCPUs (AMD EPYC, Intel Xeon).", "r²SCAN+rVV10 relaxation of a slab in our DFT code (80 atoms): 51 s on 16 vCPUs (AMD EPYC).", "r²SCAN+rVV10 single point of a slab in our DFT code (80 atoms): 56 s on 16 vCPUs (AMD EPYC)."]}